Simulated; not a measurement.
{"series": "Wet etching by H₂F₃⁻, with 3 further water molecules: Si–NH₂, with NH₂ or OH on the centre", "what_changes": "the number of OH groups on the centre", "about": "These values are gathered from the members' own records, and the series may have further members that aren't given here. A pair of members is compared in the methods that have both. The methods disagree on it if two put it in opposite orders, each by more than any stated margin, and it's otherwise too close to tell if one is within that margin. Signs are counted likewise. A percentage is null where the mean size is within the margin. Agreement between methods doesn't show that they're right.", "quantities": [{"quantity": "the free-energy barrier at 25 °C, in kJ/mol, as the largest rise from the separate reactants, their complex or an intermediate", "methods_and_checks": ["Each cluster is a free molecule, whose name gives the bond that breaks after a dash, or as atoms 1 and 2 of its SMILES, and one step's rate isn't a film's etch rate. The functionals' values are def2-TZVPD single points by PySCF 2.15.1, in SMD water unless another continuum is named, on B3LYP-D4's structures, which a learned potential proposed, and with B3LYP-D4's vibrations. Any CCSD(T) is Psi4 1.11's DLPNO, with MP2's correction to the basis limit and ωB97M-V's solvation. The separate reactants are the cluster alone, and the etchant with its waters, each at 1 mol/L but for water, which is pure. Every method's barrier is along the path whose top is the lowest found by ωB97M-V, though it may start from a minimum beside that path, and every method's highest free energy is on that same path, which needn't be the lowest by the other methods. These calculations missed their check against measurements. ωB97M-V's barriers are 13 kJ/mol (17%) off on average for molecules in water, and order 49 of 53 clearly different pairs rightly, but its differences are about as far off as the measured ones are large. Against films' etch rates it's 27 kJ/mol (30%) off for Si, Ge and their compounds, and 44 (54%) too low for metals' oxides. It orders only 24 of 35 clear pairs of films rightly, and wrongly makes nitride faster than silica in dilute HF, and Ge slower than Si in H₂O₂."], "members": [{"member": "Si(NH₂)₂(OH)–NH₂", "note": "Associative.", "ωB97M-V": 26.4, "PBE0-D3(BJ)": 27.6, "r²SCAN-D4": 30.2, "LC-ωPBE-D3(BJ)": 36.1, "CCSD(T)": 27.3, "ωB97M-V in C-PCM": 30.0}, {"member": "Si(NH₂)(OH)₂–NH₂", "note": "Associative.", "ωB97M-V": 32.9, "PBE0-D3(BJ)": 37.9, "r²SCAN-D4": 33.3, "LC-ωPBE-D3(BJ)": 35.3, "CCSD(T)": 36.6, "ωB97M-V in C-PCM": 28.1}, {"member": "Si(OH)₃–NH₂", "note": "Associative.", "ωB97M-V": 20.4, "PBE0-D3(BJ)": 28.9, "r²SCAN-D4": 22.8, "LC-ωPBE-D3(BJ)": 23.9, "CCSD(T)": 24.5, "ωB97M-V in C-PCM": 22.2}], "agreement": {"margin": 4.0, "all methods": {"on_each_member's_sign": {"agree": 3, "disagree": 0}, "on_each_pair's_order": {"agree": 1, "disagree": 0, "too_close_to_tell": 2}}, "PBE0-D3(BJ) against ωB97M-V": {"on_each_member's_sign": {"agree": 3, "disagree": 0}, "on_each_pair's_order": {"agree": 2, "disagree": 0, "too_close_to_tell": 1}, "mean_difference": 4.9, "mean_absolute_difference_as_percent_of_the_mean_size": 18.4, "mean_absolute_difference_in_changes_between_members_as_percent_of_their_mean_size": 58.4}, "r²SCAN-D4 against ωB97M-V": {"on_each_member's_sign": {"agree": 3, "disagree": 0}, "on_each_pair's_order": {"agree": 2, "disagree": 0, "too_close_to_tell": 1}, "mean_difference": 2.2, "mean_absolute_difference_as_percent_of_the_mean_size": 8.3, "mean_absolute_difference_in_changes_between_members_as_percent_of_their_mean_size": 27.2}, "LC-ωPBE-D3(BJ) against ωB97M-V": {"on_each_member's_sign": {"agree": 3, "disagree": 0}, "on_each_pair's_order": {"agree": 2, "disagree": 0, "too_close_to_tell": 1}, "mean_difference": 5.2, "mean_absolute_difference_as_percent_of_the_mean_size": 19.6, "mean_absolute_difference_in_changes_between_members_as_percent_of_their_mean_size": 58.4}, "CCSD(T) against ωB97M-V": {"on_each_member's_sign": {"agree": 3, "disagree": 0}, "on_each_pair's_order": {"agree": 2, "disagree": 0, "too_close_to_tell": 1}, "mean_difference": 2.9, "mean_absolute_difference_as_percent_of_the_mean_size": 10.9, "mean_absolute_difference_in_changes_between_members_as_percent_of_their_mean_size": 25.6}, "ωB97M-V in C-PCM against ωB97M-V": {"on_each_member's_sign": {"agree": 3, "disagree": 0}, "on_each_pair's_order": {"agree": 2, "disagree": 0, "too_close_to_tell": 1}, "mean_difference": 0.2, "mean_absolute_difference_as_percent_of_the_mean_size": 12.8, "mean_absolute_difference_in_changes_between_members_as_percent_of_their_mean_size": 67.2}}}, {"quantity": "the path's highest free energy above the separate reactants at 25 °C, in kJ/mol", "methods_and_checks": ["Each cluster is a free molecule, whose name gives the bond that breaks after a dash, or as atoms 1 and 2 of its SMILES, and one step's rate isn't a film's etch rate. The functionals' values are def2-TZVPD single points by PySCF 2.15.1, in SMD water unless another continuum is named, on B3LYP-D4's structures, which a learned potential proposed, and with B3LYP-D4's vibrations. Any CCSD(T) is Psi4 1.11's DLPNO, with MP2's correction to the basis limit and ωB97M-V's solvation. The separate reactants are the cluster alone, and the etchant with its waters, each at 1 mol/L but for water, which is pure. Every method's barrier is along the path whose top is the lowest found by ωB97M-V, though it may start from a minimum beside that path, and every method's highest free energy is on that same path, which needn't be the lowest by the other methods. These calculations missed their check against measurements. ωB97M-V's barriers are 13 kJ/mol (17%) off on average for molecules in water, and order 49 of 53 clearly different pairs rightly, but its differences are about as far off as the measured ones are large. Against films' etch rates it's 27 kJ/mol (30%) off for Si, Ge and their compounds, and 44 (54%) too low for metals' oxides. It orders only 24 of 35 clear pairs of films rightly, and wrongly makes nitride faster than silica in dilute HF, and Ge slower than Si in H₂O₂."], "members": [{"member": "Si(NH₂)₂(OH)–NH₂", "ωB97M-V": 11.0, "PBE0-D3(BJ)": 16.1, "r²SCAN-D4": 6.0, "LC-ωPBE-D3(BJ)": 12.9, "CCSD(T)": 16.3, "ωB97M-V in C-PCM": 30.0}, {"member": "Si(NH₂)(OH)₂–NH₂", "ωB97M-V": 17.4, "PBE0-D3(BJ)": 18.8, "r²SCAN-D4": 6.7, "LC-ωPBE-D3(BJ)": 20.7, "CCSD(T)": 24.4, "ωB97M-V in C-PCM": 26.0}, {"member": "Si(OH)₃–NH₂", "ωB97M-V": 15.8, "PBE0-D3(BJ)": 17.3, "r²SCAN-D4": 2.9, "LC-ωPBE-D3(BJ)": 20.6, "CCSD(T)": 23.8, "ωB97M-V in C-PCM": 22.2}], "agreement": {"margin": 4.0, "all methods": {"on_each_member's_sign": {"agree": 2, "disagree": 0, "too_close_to_tell": 1}, "on_each_pair's_order": {"agree": 0, "disagree": 1, "too_close_to_tell": 2}}, "PBE0-D3(BJ) against ωB97M-V": {"on_each_member's_sign": {"agree": 3, "disagree": 0}, "on_each_pair's_order": {"agree": 0, "disagree": 0, "too_close_to_tell": 3}, "mean_difference": 2.67, "mean_absolute_difference_as_percent_of_the_mean_size": 18.1, "mean_absolute_difference_in_changes_between_members_as_percent_of_their_mean_size": 57.8}, "r²SCAN-D4 against ωB97M-V": {"on_each_member's_sign": {"agree": 2, "disagree": 0, "too_close_to_tell": 1}, "on_each_pair's_order": {"agree": 0, "disagree": 0, "too_close_to_tell": 3}, "mean_difference": -9.53, "mean_absolute_difference_as_percent_of_the_mean_size": 64.7, "mean_absolute_difference_in_changes_between_members_as_percent_of_their_mean_size": 123.4}, "LC-ωPBE-D3(BJ) against ωB97M-V": {"on_each_member's_sign": {"agree": 3, "disagree": 0}, "on_each_pair's_order": {"agree": 2, "disagree": 0, "too_close_to_tell": 1}, "mean_difference": 3.33, "mean_absolute_difference_as_percent_of_the_mean_size": 22.6, "mean_absolute_difference_in_changes_between_members_as_percent_of_their_mean_size": 45.3}, "CCSD(T) against ωB97M-V": {"on_each_member's_sign": {"agree": 3, "disagree": 0}, "on_each_pair's_order": {"agree": 2, "disagree": 0, "too_close_to_tell": 1}, "mean_difference": 6.77, "mean_absolute_difference_as_percent_of_the_mean_size": 45.9, "mean_absolute_difference_in_changes_between_members_as_percent_of_their_mean_size": 42.2}, "ωB97M-V in C-PCM against ωB97M-V": {"on_each_member's_sign": {"agree": 3, "disagree": 0}, "on_each_pair's_order": {"agree": 0, "disagree": 1, "too_close_to_tell": 2}, "mean_difference": 11.3, "mean_absolute_difference_as_percent_of_the_mean_size": 76.9, "mean_absolute_difference_in_changes_between_members_as_percent_of_their_mean_size": 196.9}}}]}